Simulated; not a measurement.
{"material": "P-3m1 SrMg₂As₂(10-11) on P4₂/mnm FeF₂(101)", "family": "junctions of semiconductors and insulators", "design": {"substrate": "FeF2", "film": "SrMg2As2", "fit": 1}, "method": "One abrupt interface between two stoichiometric slabs in vacuum, at 0 K, with the film strained to the substrate. Indices are on the axes of each space group's standard setting. Each crystal was relaxed beforehand in r²SCAN+rVV10 in VASP. The learned potential PET-MAD ranked its faces and endings, and with D3 chose the arrangement, and but for magnetic metals and some other magnets set the film's thinning and inner displacements and each slab's far face, which DFT holds as they are. r²SCAN+rVV10 in our DFT code (PAW, 480 eV, dipole correction) relaxed up to 6 Å on each side of the interface, and the same atoms of each slab alone, for up to three pairs of endings. The values are those of the pair with the highest work of separation less the cost of its two cuts, which is the potential's less what the bare slabs gain in DFT. Band edges are those of the unstrained bulk crystals in HSE06, plus any spin–orbit shift from r²SCAN in VASP, lined up by the atoms' potentials in each slab's middle, and followed to the interface along any field there.", "check_against_measurements": {"summary": "The valence offsets were compared with published measurements on 103 pairs, whatever face was measured, and the conduction offsets on 40, many of them derived from measured gaps. They were 0.91 and 0.93 eV off (root mean square). Half of the valence offsets were within 0.38 eV, but 19 missed by over 1 eV, and the worst by 3.9 eV. Sorted afterwards, those with a face that is said to be made neutral by a partly filled plane, or with a warning of a field, did no better than predicting no change, and those with a gap of over 6 eV were about 1.2 eV off. The work and the dipole are unchecked. About a fifth of the library was added after this comparison: most of its magnets, ordered alloys and semimetals, every crystal of over 24 atoms, and those with Pr, Nd or a noble gas.", "properties": {"valence offset": {"bar": "missed, with a mean error in a change of 0.92 eV, against a bar of 0.35 and 1.76 for predicting no change", "least_change_taken_as_resolved": "0.95 eV"}, "conduction offset": {"bar": "missed, with a mean error in a change of 0.70 eV, against a bar of 0.35 and 1.42 for predicting no change", "least_change_taken_as_resolved": "0.95 eV"}}}, "warnings": ["HSE06 can miss a magnet's gap by over 1 eV. It makes those of iron(III)'s and chromium(III)'s oxides too wide, and those of manganese(II)'s compounds too narrow.", "Nothing tests how far the two crystals would react in time, or whether this interface could be grown. Other faces, endings or oxygen contents can give very different values."], "caution": "Some of these results are doubtful; see the notes after them.", "substrate": {"formula": "FeF2", "space_group": "P4_2/mnm", "lattice_lengths_A": [4.618, 4.618, 3.331], "face": "(101)", "cells_in_the_ending": 1, "outer_planes_before_relaxing": "F₂, Fe₂ at 0.8 Å, F₂ at 1.6 Å, F₂ at 2.7 Å", "on_the_relaxed_bare_face": "each element's outermost atom lies at a depth of 0.0 Å for F and 0.8 Å for Fe", "space_group_note": "The group is that without the spins. The cell was relaxed in a magnetic order of lower symmetry.", "hse06_gap_eV": 3.71, "r2scan_rvv10_gap_without_spin_orbit_coupling_eV": 1.29, "spin_orbit_coupling_included": false, "bare_ionisation_energy_eV": 5.98, "bare_electron_affinity_eV": 2.27}, "film": {"formula": "SrMg2As2", "space_group": "P-3m1", "lattice_lengths_A": [4.402, 4.402, 7.389], "face": "(10-11)", "cells_in_the_ending": 1, "outer_planes_before_relaxing": "Mg, SrAs at 0.9 Å, As at 1.2 Å, Mg at 2.0 Å", "on_the_relaxed_bare_face": "each element's outermost atom lies at a depth of 0.0 Å for Mg, 0.3 Å for As and 0.6 Å for Sr", "note": "The lattice lengths are the unstrained crystal's, and the bare levels the strained film's.", "hse06_gap_eV": 1.86, "r2scan_rvv10_gap_without_spin_orbit_coupling_eV": 1.7, "spin_orbit_coupling_included": true, "bare_ionisation_energy_eV": 4.3, "bare_electron_affinity_eV": 2.44}, "fit": "2 cells of SrMg₂As₂(10-11) on 3 of FeF₂(101), with [1-210] along [010], in 78.9 Å² and 222 atoms; the film is strained by +4.9% and +2.7% in the plane and −1.4% along its normal", "values": {"valence_offset_eV": 0.78, "conduction_offset_eV": -1.07, "work_of_separation_J_per_m2": 0.92, "shortest_distance_across_A": 2.04, "interface_dipole_eV": -0.9, "alignment": "straddling (type I), with the lower conduction edge in SrMg₂As₂ and the higher valence edge in SrMg₂As₂"}, "standard_errors": {}, "definitions": {"valence_offset_eV": "The film's valence edge less the substrate's.", "conduction_offset_eV": "The film's conduction edge less the substrate's.", "work_of_separation_J_per_m2": "The energy to part the interface into two relaxed slabs, with the film still strained.", "shortest_distance_across_A": "The shortest distance between an atom of the substrate and one of the film.", "interface_dipole_eV": "How far joining raises the film's levels against the substrate's, from where a common vacuum level puts them."}, "search": ["the learned potential PET-MAD, with D3's dispersion, relaxed 32 placings, and has a work of separation of 1.21 J/m² for this one", "FeF₂ ends, before relaxing and in one cell of its face, in F₂, Fe₂ at 0.8 Å, F₂ at 1.6 Å, F₂ at 2.7 Å", "SrMg₂As₂ ends, before relaxing and in one cell of its face, in Mg, SrAs at 0.9 Å, As at 1.2 Å, Mg at 2.0 Å", "the potential has no spin, and was given Zn in place of Fe"], "other_endings": [], "bonding": "shortest distance across 2.04 Å (Mg–F, the film's atom first); contacts within 1.17 times their covalent radii and 0.7 Å of both atoms' shortest: Mg–F 5.1 per nm² at 2.04–2.07 Å, Sr–F 2.5 per nm² at 2.45 Å, As–Fe 5.1 per nm² at 2.59–2.69 Å", "magnetism": ["bulk FeF₂ is antiferromagnetic, with 3.7 µB on Fe, which came lowest from 7 collinear starts in VASP's r²SCAN before it was relaxed; longer and non-collinear orders weren't tried, and the real crystal's may differ", "in our DFT code's spheres, which differ from VASP's, its magnetic atoms nearest the interface have 3.3 µB on Fe, against 3.3 µB on Fe at the bare face; inside the slab they have 3.4 µB on Fe", "FeF₂'s cells are counted as magnetic ones, and its slab's moments needn't cancel", "with spins started as in the bulk, the joined cell has 0.0 µB, and its parts 0.0"], "moments_of_the_structures_atoms_bohr_magnetons": [0.01, -0.01, 3.32, -3.32, -0.01, 0.01, -0.03, 0.03, 3.39, -3.39, -0.02, 0.02, -0.01, 0.01, 3.38, -3.38, -0.0, 0.0, -0.0, 0.0, 3.38, -3.38, -0.0, 0.0, -0.0, 0.0, 3.38, -3.38, -0.0, 0.0, -0.0, 0.0, 3.38, -3.38, -0.0, 0.01, -0.0, 0.0, 3.38, -3.38, -0.01, -0.0, -0.01, -0.0, 3.37, -3.37, 0.0, -0.01, -0.01, 0.02, 3.34, -3.34, -0.0, 0.02, 0.01, -0.01, 3.32, -3.32, -0.01, 0.01, -0.03, 0.03, 3.39, -3.39, -0.02, 0.02, -0.01, 0.01, 3.38, -3.38, -0.0, 0.0, -0.0, 0.0, 3.38, -3.38, -0.0, 0.0, -0.0, 0.0, 3.38, -3.38, -0.0, 0.0, -0.0, 0.0, 3.38, -3.38, -0.0, 0.0, -0.01, 0.0, 3.38, -3.38, 0.0, 0.01, -0.01, 0.01, 3.37, -3.37, 0.01, 0.03, -0.02, 0.0, 3.28, -3.34, 0.04, 0.0, 0.01, -0.01, 3.32, -3.32, -0.01, 0.01, -0.03, 0.03, 3.39, -3.39, -0.02, 0.02, -0.01, 0.01, 3.38, -3.38, -0.0, 0.0, -0.0, 0.0, 3.38, -3.38, -0.0, 0.0, -0.0, 0.0, 3.38, -3.38, -0.0, 0.0, -0.0, 0.0, 3.38, -3.38, -0.01, 0.0, -0.0, 0.01, 3.38, -3.38, -0.01, 0.01, 0.0, 0.01, 3.37, -3.37, -0.03, -0.0, -0.0, 0.01, 3.34, -3.28, -0.02, -0.04, -0.0, -0.0, -0.0, 0.0, 0.0, -0.0, -0.0, -0.0, 0.0, 0.0, -0.0, 0.0, 0.0, 0.0, 0.0, 0.0, 0.0, -0.0, 0.0, -0.0, 0.0, -0.0, 0.0, -0.0, -0.01, -0.0, 0.01, -0.0, -0.02, 0.0, 0.0, 0.0, 0.0, -0.0, -0.0, 0.0, 0.0, 0.0, -0.0, -0.0, 0.0, -0.0, -0.0, -0.0, -0.0, -0.0, -0.0, 0.0, -0.0, 0.0, -0.0, 0.0, -0.0, 0.0, 0.01, 0.0, -0.01, -0.0, 0.02, -0.0], "structure": {"cell_A": [[4.618, 0.0, 0.0], [0.0, 17.082, 0.0], [0.0, 0.0, 56.0]], "symbols": "F F Fe Fe F F F F Fe Fe F F F F Fe Fe F F F F Fe Fe F F F F Fe Fe F F F F Fe Fe F F F F Fe Fe F F F F Fe Fe F F F F Fe Fe F F F F Fe Fe F F F F Fe Fe F F F F Fe Fe F F F F Fe Fe F F F F Fe Fe F F F F Fe Fe F F F F Fe Fe F F F F Fe Fe F F F F Fe Fe F F F F Fe Fe F F F F Fe Fe F F F F Fe Fe F F F F Fe Fe F F F F Fe Fe F F F F Fe Fe F F F F Fe Fe F F F F Fe Fe F F F F Fe Fe F F Mg As Sr As Mg Mg As Sr As Mg Mg As Sr As Mg Mg As Sr As Mg Mg As Sr As Mg Mg As Sr As Mg Mg As Sr As Mg Mg As Sr As Mg Mg As Sr As Mg Mg As Sr As Mg Mg As Sr As Mg Mg As Sr As Mg", "substrate_atoms": 162, "positions_from_the_learned_potential_A": [[1.36, 2.62, 7.04], [0.94, 16.86, 7.04], [0.15, 3.9, 7.84], [2.15, 1.06, 7.83], [3.24, 5.05, 8.52], [3.69, 2.2, 8.52], [1.39, 0.87, 9.68], [0.92, 3.71, 9.68], [4.58, 2.07, 10.38], [2.35, 4.92, 10.38], [3.22, 3.28, 11.19], [3.71, 0.43, 11.19], [1.39, 4.87, 12.2], [0.92, 2.02, 12.2], [0.0, 0.3, 13.01], [2.31, 3.15, 13.01], [3.23, 1.43, 13.82], [3.7, 4.28, 13.82], [1.39, 2.92, 14.9], [0.92, 0.07, 14.9], [0.0, 4.05, 15.71], [2.31, 1.2, 15.71], [3.23, 5.18, 16.52], [3.7, 2.33, 16.52], [1.39, 0.97, 17.6], [0.92, 3.82, 17.6], [0.0, 2.1, 18.41], [2.31, 4.95, 18.41], [3.23, 3.23, 19.23], [3.7, 0.38, 19.23], [1.39, 4.72, 20.3], [0.92, 1.87, 20.3], [0.0, 0.15, 21.11], [2.31, 3.0, 21.11], [3.23, 1.28, 21.93], [3.7, 4.13, 21.93], [1.39, 2.77, 23.0], [0.92, 5.61, 23.0], [0.0, 3.9, 23.82], [2.31, 1.05, 23.82], [3.23, 5.02, 24.63], [3.7, 2.18, 24.63], [1.41, 1.0, 25.72], [0.81, 3.74, 25.77], [4.56, 2.03, 26.56], [2.32, 4.87, 26.32], [3.18, 3.25, 27.3], [3.74, 0.37, 27.37], [1.84, 5.08, 28.29], [0.85, 2.14, 28.61], [4.53, 17.03, 29.39], [2.36, 3.32, 29.18], [3.26, 1.54, 29.68], [4.35, 4.3, 29.64], [1.36, 8.32, 7.04], [0.94, 5.47, 7.04], [0.15, 9.59, 7.84], [2.15, 6.75, 7.83], [3.24, 10.74, 8.52], [3.69, 7.89, 8.52], [1.39, 6.56, 9.68], [0.92, 9.41, 9.68], [4.58, 7.76, 10.38], [2.35, 10.61, 10.38], [3.22, 8.98, 11.19], [3.71, 6.13, 11.19], [1.39, 10.56, 12.2], [0.92, 7.71, 12.2], [0.0, 5.99, 13.01], [2.31, 8.84, 13.01], [3.23, 7.12, 13.82], [3.7, 9.97, 13.82], [1.39, 8.61, 14.9], [0.92, 5.77, 14.9], [-0.0, 9.74, 15.71], [2.31, 6.89, 15.71], [3.23, 10.87, 16.52], [3.7, 8.02, 16.52], [1.39, 6.66, 17.6], [0.92, 9.51, 17.6], [0.0, 7.79, 18.41], [2.31, 10.64, 18.41], [3.23, 8.92, 19.23], [3.7, 6.07, 19.23], [1.39, 10.41, 20.3], [0.92, 7.56, 20.3], [-0.0, 5.84, 21.11], [2.31, 8.69, 21.11], [3.23, 6.97, 21.93], [3.7, 9.82, 21.93], [1.39, 8.46, 23.0], [0.92, 11.31, 23.0], [-0.0, 9.59, 23.82], [2.31, 6.74, 23.82], [3.23, 10.72, 24.63], [3.7, 7.87, 24.63], [1.42, 6.62, 25.66], [0.9, 9.55, 25.72], [0.03, 7.9, 26.4], [2.38, 10.57, 26.56], [3.18, 8.91, 27.37], [3.78, 6.14, 26.91], [1.47, 10.69, 28.63], [1.01, 7.69, 28.23], [0.12, 5.87, 28.51], [2.4, 8.48, 29.39], [3.61, 6.88, 29.69], [3.68, 10.07, 29.69], [1.36, 14.01, 7.04], [0.94, 11.16, 7.04], [0.15, 15.29, 7.84], [2.15, 12.44, 7.83], [3.24, 16.44, 8.52], [3.69, 13.58, 8.52], [1.39, 12.26, 9.68], [0.92, 15.1, 9.68], [4.58, 13.46, 10.38], [2.35, 16.31, 10.38], [3.22, 14.67, 11.19], [3.71, 11.82, 11.19], [1.39, 16.25, 12.2], [0.92, 13.41, 12.2], [-0.0, 11.69, 13.01], [2.31, 14.54, 13.01], [3.23, 12.82, 13.82], [3.7, 15.66, 13.82], [1.39, 14.31, 14.9], [0.92, 11.46, 14.9], [-0.0, 15.43, 15.71], [2.31, 12.59, 15.71], [3.23, 16.56, 16.52], [3.7, 13.72, 16.52], [1.39, 12.36, 17.6], [0.92, 15.2, 17.6], [-0.0, 13.49, 18.41], [2.31, 16.33, 18.41], [3.23, 14.61, 19.23], [3.7, 11.77, 19.23], [1.39, 16.1, 20.3], [0.92, 13.26, 20.3], [-0.0, 11.54, 21.11], [2.31, 14.39, 21.11], [3.23, 12.67, 21.93], [3.7, 15.51, 21.93], [1.39, 14.16, 23.0], [0.92, 17.0, 23.0], [-0.0, 15.28, 23.82], [2.31, 12.44, 23.82], [3.23, 16.41, 24.63], [3.7, 13.57, 24.63], [1.5, 12.28, 25.77], [0.88, 15.16, 25.66], [4.61, 13.41, 26.32], [2.28, 16.44, 26.39], [3.15, 14.68, 26.91], [3.75, 11.79, 27.31], [1.3, 16.23, 28.22], [0.47, 13.62, 28.29], [4.56, 11.87, 29.19], [2.19, 14.42, 28.52], [2.57, 12.86, 29.64], [3.32, 15.43, 29.69], [2.31, 1.53, 48.96], [0.01, 0.25, 48.66], [2.32, 14.9, 48.38], [2.31, 4.03, 48.17], [0.01, 2.81, 47.37], [0.0, 16.89, 46.03], [2.31, 15.58, 45.32], [2.31, 4.62, 45.05], [0.0, 2.25, 44.78], [2.31, 0.96, 44.09], [2.31, 15.08, 42.68], [2.31, 5.23, 41.96], [0.0, 2.85, 41.71], [2.31, 0.47, 41.48], [0.0, 16.24, 40.75], [2.31, 4.75, 39.34], [0.0, 3.44, 38.62], [2.31, 1.05, 38.37], [0.0, 15.76, 38.14], [0.0, 5.91, 37.41], [0.0, 2.95, 36.0], [2.34, 1.66, 35.28], [0.08, 16.4, 34.96], [4.56, 5.44, 34.85], [2.25, 4.14, 34.18], [2.46, 1.23, 32.58], [0.25, 17.04, 31.88], [4.45, 5.98, 31.74], [2.2, 3.7, 31.64], [0.03, 2.53, 30.69], [0.01, 10.07, 48.96], [2.31, 8.79, 48.66], [0.01, 6.36, 48.38], [0.0, 12.58, 48.17], [2.31, 11.35, 47.37], [2.31, 8.35, 46.03], [0.0, 7.04, 45.32], [0.0, 13.17, 45.05], [2.31, 10.79, 44.78], [0.0, 9.5, 44.09], [0.0, 6.54, 42.68], [0.0, 13.77, 41.96], [2.31, 11.39, 41.71], [0.0, 9.01, 41.48], [2.31, 7.7, 40.75], [0.0, 13.29, 39.34], [2.31, 11.98, 38.62], [0.0, 9.59, 38.37], [2.31, 7.22, 38.14], [2.31, 14.45, 37.41], [2.31, 11.49, 36.0], [4.58, 10.2, 35.28], [2.23, 7.86, 34.96], [2.37, 13.98, 34.85], [0.06, 12.68, 34.18], [4.47, 9.77, 32.57], [2.06, 8.5, 31.88], [2.48, 14.52, 31.74], [0.12, 12.24, 31.64], [2.27, 11.06, 30.66]], "relaxed_positions_A": [[1.36, 2.62, 7.04], [0.94, 16.86, 7.04], [0.15, 3.9, 7.84], [2.15, 1.06, 7.83], [3.24, 5.05, 8.52], [3.69, 2.2, 8.52], [1.39, 0.87, 9.68], [0.92, 3.71, 9.68], [4.58, 2.07, 10.38], [2.35, 4.92, 10.38], [3.22, 3.28, 11.19], [3.71, 0.43, 11.19], [1.39, 4.87, 12.2], [0.92, 2.02, 12.2], [0.0, 0.3, 13.01], [2.31, 3.15, 13.01], [3.23, 1.43, 13.82], [3.7, 4.28, 13.82], [1.39, 2.92, 14.9], [0.92, 0.07, 14.9], [0.0, 4.05, 15.71], [2.31, 1.2, 15.71], [3.23, 5.18, 16.52], [3.7, 2.33, 16.52], [1.39, 0.97, 17.6], [0.92, 3.82, 17.6], [0.0, 2.1, 18.41], [2.31, 4.95, 18.41], [3.23, 3.23, 19.23], [3.7, 0.38, 19.23], [1.39, 4.72, 20.3], [0.92, 1.87, 20.3], [0.0, 0.15, 21.11], [2.31, 3.0, 21.11], [3.23, 1.28, 21.93], [3.7, 4.13, 21.93], [1.39, 2.77, 23.0], [0.92, 5.61, 23.0], [0.0, 3.9, 23.82], [2.31, 1.05, 23.82], [3.23, 5.02, 24.63], [3.7, 2.18, 24.63], [1.36, 0.94, 25.7], [0.83, 3.74, 25.77], [4.58, 1.98, 26.62], [2.32, 4.82, 26.44], [3.11, 3.08, 27.27], [3.69, 0.25, 27.4], [1.81, 4.9, 28.46], [0.94, 1.79, 28.49], [4.59, 17.09, 29.43], [2.26, 3.12, 29.33], [3.33, 1.51, 29.77], [4.3, 3.96, 29.64], [1.36, 8.32, 7.04], [0.94, 5.47, 7.04], [0.15, 9.59, 7.84], [2.15, 6.75, 7.83], [3.24, 10.74, 8.52], [3.69, 7.89, 8.52], [1.39, 6.56, 9.68], [0.92, 9.41, 9.68], [4.58, 7.76, 10.38], [2.35, 10.61, 10.38], [3.22, 8.98, 11.19], [3.71, 6.13, 11.19], [1.39, 10.56, 12.2], [0.92, 7.71, 12.2], [0.0, 5.99, 13.01], [2.31, 8.84, 13.01], [3.23, 7.12, 13.82], [3.7, 9.97, 13.82], [1.39, 8.61, 14.9], [0.92, 5.77, 14.9], [0.0, 9.74, 15.71], [2.31, 6.89, 15.71], [3.23, 10.87, 16.52], [3.7, 8.02, 16.52], [1.39, 6.66, 17.6], [0.92, 9.51, 17.6], [0.0, 7.79, 18.41], [2.31, 10.64, 18.41], [3.23, 8.92, 19.23], [3.7, 6.07, 19.23], [1.39, 10.41, 20.3], [0.92, 7.56, 20.3], [0.0, 5.84, 21.11], [2.31, 8.69, 21.11], [3.23, 6.97, 21.93], [3.7, 9.82, 21.93], [1.39, 8.46, 23.0], [0.92, 11.31, 23.0], [0.0, 9.59, 23.82], [2.31, 6.74, 23.82], [3.23, 10.72, 24.63], [3.7, 7.87, 24.63], [1.42, 6.6, 25.7], [0.95, 9.48, 25.7], [0.04, 7.81, 26.49], [2.34, 10.52, 26.62], [3.23, 8.79, 27.4], [3.79, 6.01, 27.07], [1.37, 10.33, 28.49], [1.03, 7.54, 28.36], [0.09, 5.73, 28.81], [2.34, 8.54, 29.43], [3.5, 6.76, 29.86], [3.6, 10.05, 29.77], [1.36, 14.01, 7.04], [0.94, 11.16, 7.04], [0.15, 15.29, 7.84], [2.15, 12.44, 7.83], [3.24, 16.44, 8.52], [3.69, 13.58, 8.52], [1.39, 12.26, 9.68], [0.92, 15.1, 9.68], [4.58, 13.46, 10.38], [2.35, 16.31, 10.38], [3.22, 14.67, 11.19], [3.71, 11.82, 11.19], [1.39, 16.25, 12.2], [0.92, 13.41, 12.2], [0.0, 11.69, 13.01], [2.31, 14.54, 13.01], [3.23, 12.82, 13.82], [3.7, 15.66, 13.82], [1.39, 14.31, 14.9], [0.92, 11.46, 14.9], [0.0, 15.43, 15.71], [2.31, 12.59, 15.71], [3.23, 16.56, 16.52], [3.7, 13.72, 16.52], [1.39, 12.36, 17.6], [0.92, 15.2, 17.6], [0.0, 13.49, 18.41], [2.31, 16.33, 18.41], [3.23, 14.61, 19.23], [3.7, 11.77, 19.23], [1.39, 16.1, 20.3], [0.92, 13.26, 20.3], [0.0, 11.54, 21.11], [2.31, 14.39, 21.11], [3.23, 12.67, 21.93], [3.7, 15.51, 21.93], [1.39, 14.16, 23.0], [0.92, 17.0, 23.0], [0.0, 15.28, 23.82], [2.31, 12.44, 23.82], [3.23, 16.41, 24.63], [3.7, 13.57, 24.63], [1.48, 12.28, 25.77], [0.89, 15.14, 25.7], [4.61, 13.36, 26.44], [2.27, 16.35, 26.49], [3.13, 14.55, 27.07], [3.82, 11.62, 27.27], [1.28, 16.08, 28.36], [0.5, 13.44, 28.46], [4.67, 11.66, 29.33], [2.21, 14.27, 28.81], [2.63, 12.5, 29.64], [3.42, 15.31, 29.86], [2.31, 1.58, 49.23], [0.0, 0.31, 48.93], [2.31, 14.96, 48.65], [2.31, 4.09, 48.44], [0.0, 2.86, 47.64], [0.0, 16.95, 46.3], [2.31, 15.63, 45.59], [2.31, 4.68, 45.32], [0.0, 2.3, 45.05], [2.31, 1.01, 44.36], [2.31, 15.14, 42.95], [2.31, 5.29, 42.22], [0.0, 2.9, 41.98], [2.31, 0.52, 41.74], [0.0, 16.3, 41.02], [2.31, 4.8, 39.61], [0.0, 3.49, 38.88], [2.31, 1.11, 38.64], [0.0, 15.81, 38.4], [0.0, 5.96, 37.68], [0.0, 3.01, 36.27], [2.33, 1.71, 35.55], [0.05, 16.43, 35.26], [4.56, 5.49, 35.08], [2.25, 4.18, 34.41], [2.34, 1.26, 32.91], [0.16, 17.07, 32.11], [4.43, 6.14, 32.04], [2.15, 3.75, 31.83], [-0.1, 2.55, 31.1], [0.0, 10.12, 49.23], [2.31, 8.85, 48.93], [0.0, 6.41, 48.65], [0.0, 12.63, 48.44], [2.31, 11.4, 47.64], [2.31, 8.41, 46.3], [-0.0, 7.09, 45.59], [0.0, 13.22, 45.32], [2.31, 10.84, 45.05], [0.0, 9.55, 44.36], [0.0, 6.6, 42.95], [0.0, 13.83, 42.22], [2.31, 11.44, 41.98], [0.0, 9.06, 41.74], [2.31, 7.75, 41.02], [0.0, 13.34, 39.61], [2.31, 12.03, 38.88], [0.0, 9.65, 38.64], [2.31, 7.27, 38.4], [2.31, 14.5, 37.68], [2.31, 11.55, 36.27], [4.6, 10.25, 35.55], [2.26, 7.89, 35.26], [2.36, 14.03, 35.08], [0.06, 12.72, 34.41], [4.59, 9.8, 32.91], [2.15, 8.52, 32.11], [2.5, 14.68, 32.04], [0.16, 12.29, 31.83], [2.41, 11.09, 31.1]], "largest_force_eV_per_A": 0.049}, "notes_on_the_results": {"warnings": ["FeF₂'s d shells can be filled in several ways of nearly equal energy, and no lower one was sought, in the bulk or in a slab. Its gap and the work are less sure for that."]}, "run_times": ["structure search with the learned potential PET-MAD and D3 (222 atoms): 895 s on 16 vCPUs (AMD EPYC).", "r²SCAN+rVV10 potentials and edges of a bulk crystal in our DFT code, 2 runs (5 to 6 atoms): 5 to 6 s each on 16 vCPUs (AMD EPYC).", "HSE06 band edges of a bulk crystal in our DFT code, 2 runs (5 to 6 atoms): 11 to 12 s each on 16 vCPUs (AMD EPYC).", "r²SCAN+rVV10 relaxation of a slab in our DFT code, 2 runs (222 atoms): 3,636 to 4,259 s each on 60 vCPUs (AMD EPYC).", "r²SCAN+rVV10 single point of a slab in our DFT code, 2 runs (162 to 222 atoms): 917 to 1,592 s each on 60 vCPUs (Intel Xeon).", "r²SCAN+rVV10 relaxation of a slab in our DFT code, 2 runs (60 to 162 atoms): 103 to 4,695 s each on 16 vCPUs (Intel Xeon).", "r²SCAN+rVV10 single point of a slab in our DFT code (60 atoms): 53 s on 16 vCPUs (AMD EPYC)."]}